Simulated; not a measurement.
{"formula": "Ba3LaInS6", "space_group": "R-3c", "property": "band gap", "method": {"name": "HSE06, without phonons or spin–orbit coupling, but for the values that name the coupling", "program": "dft", "known_error": "In our tests on 150 semiconductors to which it gave 1 to 4 eV, HSE06 missed the measured gap by 0.3 eV on average, and was up to about 1 eV too narrow in ionic ones."}, "notes": ["Coordinates of k are in the reciprocal axes of the conventional cell."], "structure": {"cell": {"a": 12.141, "c": 14.146}, "sites": [["Ba", "18e", 0.3788, 0, 0.25], ["La", "6a", 0, 0, 0.25], ["In", "6b", 0, 0, 0], ["S", "36f", 0.0274, 0.1869, 0.388]], "relaxed_in": "r²SCAN+rVV10", "starting_structure": "a guess, made by putting other elements into another crystal's structure, and relaxing or resizing it with learned potentials"}, "values": {"band_gap_eV": 3.33, "gap_type": "indirect", "valence_top_at": "zone-boundary point k = (0.5, 0.5, 0)", "conduction_bottom_at": "Γ", "least_direct_gap_eV": 3.39, "least_direct_gap_at": "Γ", "band_gap_with_spin_orbit_eV": 3.33}, "ground_state": {"method": "r²SCAN+rVV10", "program": "dft", "energy_above_hull_meV_per_atom": 0, "band_gap_eV": 2.78, "magnetic_order": "none"}, "notes_on_the_results": {"notes": ["Spin–orbit coupling doesn't change the gap in r²SCAN on this structure, and so is taken not to change HSE06's."]}, "run_times": {"this_property": ["HSE06 single point with band energies (22 atoms, 3×3×3 k-mesh, bands at 3 k-points): 39 s on 16 vCPUs (AMD EPYC).", "r²SCAN single point, 2 runs (22 atoms): 12 s (3×3×3 k-mesh) and 20 s (80 k-points) on 4 vCPUs (AMD EPYC).", "r²SCAN single point with band energies (22 atoms, 3×3×3 k-mesh, bands at 27 k-points): 16 s on 16 vCPUs (AMD EPYC).", "r²SCAN single point with band energies (22 atoms, 3×3×3 k-mesh, bands at 9 k-points): 19 s on 4 vCPUs (AMD EPYC).", "r²SCAN+SOC single point with band energies (22 atoms, 3×3×3 k-mesh, with a search for the band edges over many further k-points): 26 s on 16 vCPUs (AMD EPYC).", "Together these used 25 vCPU-minutes.", "Of these, the runs added for a study of the band edges with spin–orbit coupling (methods run: r²SCAN, r²SCAN+SOC) used 15 vCPU-minutes.", "A calculation may also rest on runs that weren't added for it."]}}